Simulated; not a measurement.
{"formula": "Sc3Rh3Ge2Si", "space_group": "P-62m", "property": "Bader charges", "method": {"name": "r²SCAN, with Bader's analysis of the density", "program": "our DFT code", "known_error": "In our tests on over 100 crystals, our DFT code's and VASP's mean charges of an element differed by 0.01 e in the median, and by about 0.3 e at most, in perchlorates, where our DFT code's match a calculation with all the electrons."}, "notes": ["A Bader charge is not an oxidation state: in a salt it's usually smaller, and in an alloy it also counts how the atoms share the space.", "Our own script averages the atoms' charges, and gives any maximum of the density on a bond between two like atoms of a non-metal or metalloid to those atoms.", "Electrons between the atoms, as in an electride, count as an atom's unless the density has a maximum there."], "structure": {"cell": {"a": 6.683, "c": 3.74}, "sites": [["Sc", "3f", 0.4143, 0, 0], ["Rh", "3g", 0.761, 0, 0.5], ["Ge", "2d", "1/3", "2/3", 0.5], ["Si", "1a", 0, 0, 0]], "relaxed_in": "r²SCAN", "starting_structure": "a guess, made by putting other elements into another crystal's structure, and relaxing or resizing it with learned potentials"}, "values": {"mean_charges_e": {"Sc": 1.6, "Rh": -0.97, "Ge": -1.09, "Si": 0.28}, "mean_basin_volumes_Å3": {"Sc": 10.5, "Rh": 19.8, "Ge": 20.5, "Si": 12.8}}, "ground_state": {"method": "r²SCAN", "program": "our DFT code", "energy_above_hull_meV_per_atom": 0, "magnetic_order": "none"}, "run_times": {"this_property": ["Our DFT code, r²SCAN single point with Bader charges (9 atoms, 832 k-points): 30 s on 4 vCPUs (AMD EPYC)."]}}